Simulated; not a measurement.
{"series": "Thermal ALD from Rh(acac)(CO)2 and Si2H6", "what_changes": "the film or its face", "about": "These values are gathered from the members' own records, and the series may have further members that aren't given here. A pair of members is compared in the methods that have both. The methods disagree on it if two put it in opposite orders, each by more than any stated margin, and it's otherwise too close to tell if one is within that margin. Signs are counted likewise. A percentage is null where the mean size is within the margin. Agreement between methods doesn't show that they're right.", "quantities": [{"quantity": "the lowest temperature at which the precursor by itself goes on depositing its metal, or a carbide, nitride, oxide or phosphide of it, in K", "methods_and_checks": ["Our own mean-field simulations of thermal ALD on one face of the film, every 25 °C from 50 to 650 °C, with rate constants from plane-wave DFT: rev-vdW-DF2's structures and vibrations, and each functional's single points. Doses are 10 Pa of the precursor for 2 s and 100 Pa of each co-reactant for 10 s. optB88-vdW is close kin to rev-vdW-DF2, and RPBE has no dispersion, which can give a molecule a false barrier to landing. The model has only the film's own surface and buries free carbon only where a quantity says so, so it can miss the decomposition that ends a real window. It assumes that by-products never return, so that an uphill cycle can run, that a dose of Si or B limits itself, and that just one layer of a compound film can react in a cycle, and mixes freely. It also assumes that H and a co-reactant's own species don't crowd the precursor's, though in DFT's layers they do. Many windows rest on that, so a note gives rev-vdW-DF2's value with shared crowding where it differs. Each cycle has its own list of steps, whose choice can change a carbon-bearing precursor's growth hundreds of times, and decide whether there is any. A full layer can jam, since a step's products need their whole size in it, which can give a false lack of growth. Growth can be very sensitive to those sizes: making one residue 7% smaller cut one cycle's a hundredfold, and giving fragments that differ only in H their own sizes, in place of one, moved some onsets by over 200 K, in several functionals alike. Growth counts as the film's where it's near its composition, the precursor doesn't go on depositing with its residues, and no one foreign solid stays favoured, with over one atom a nm² of its foreign elements on the face, through all the doses (in unlimited growth, the precursor's) of the last cycle, or of most of the last ones where they swing. One usually is after some dose, so a real film may be impure. Growth doesn't count as self-limited where a longer dose of the precursor, or of a co-reactant with Al or Zn, was found to raise the deposit steeply, to several layers. All four functionals put every checked deposition from a halide, a carbonyl or RuO4 too far uphill, by about half of its enthalpy's mean size, so a lack of growth, or etching, may be false even where they agree. This model missed our pass mark against published processes (70% of each outcome right, and temperatures within 50 K, better than guessing their median and 75% in order). So did an earlier version, whose cases guided its changes. It ran at its own doses, on flat faces, and is fitted to no case, but wasn't built blind to any. Growth counted, self-limited or not, at any temperature that the paper tried, unless one foreign solid stayed favoured. The figures are rev-vdW-DF2's. Its new cases are too few for a pass. Of 6 processes that grew the metal, it grew it in 3, but all of those are just old cases with one more dose. In 6 that grew an oxide or a nitride, it grew no metal, but nothing else either. For 7 precursors, its temperatures of decomposition were a mean 219 K from the published ones (42% of the absolute temperature; +162 K with its sign), or 120 K (23%; +40 K) if their carbon can become graphite, against 85 K for guessing their median. Many of the published ones are only upper bounds, and one is disputed. On the old cases, which are no test of the changes, it grew the metal in 19 of the 24 that did (RPBE in 4, and rev-vdW-DF2 in 2 if every adsorbate crowds every other), and wrongly in 3 of the 11 that didn't. It was off by 78 K (16%; +58 K) in 18 lowest reported temperatures of growth, against 47 K for guessing, and by 267 K (50%; +255 K) in 8 of decomposition, or 126 K (24%; +37 K) with graphite, against 86 K. Temperatures outside 50 to 650 °C count as those ends, and without graphite 9 of the 15 precursors didn't decompose below 650 °C. Most of the processes that grew the metal burn the ligands of Ru, Rh or Ir, and none confirms the model's growth from a chloride, or of a silicide or an aluminide. The model also missed our pass mark on published processes for Co, Cu, Ni, Pt, W and four nitrides, with no silicide or aluminide among them. They were listed beforehand, but the model was then changed after runs on closely related cycles, and a few weren't calculated. In rev-vdW-DF2 it grew the metal in 13 of 15 that did (7 if every adsorbate crowds every other, and 4 in RPBE), though two of those were only a Cu precursor's own decomposition. The count stayed at 13 until more of nitrogen's steps were added, which made it 14, but that came after these results had been seen, so the gain is no test. It grew the metal in just 2 of 12 more that had been set aside as poorer tests. It grew a conducting nitride in 2 of 10 that did, and only from 450 °C. Of 28 that gave an oxide, another nitride or nothing, it wrongly grew the conductor in 11 (4 with that crowding), and nothing in 14. With O₂ or O₃ as the only co-reactant, all 12 processes of Co, Cu, Ni and W really gave oxides, but it gave the metal in 7. It was off by a mean 122 K (23% of the absolute temperature; +89 K with its sign) in 11 lowest reported temperatures of growth, most of all on the nitrides, against 79 K for guessing their median. In 11 temperatures of decomposition, many only bounds and none on Cu or Ni, it was off by 264 K (51%; +264 K), or 135 K (26%; +84 K) with graphite, against 66 K. Those figures count as 650 °C the 2 that didn't grow below that, and the 7 that didn't decompose (1 with graphite)."], "members": [{"member": "MnP-type RhSi(011)", "note": "No temperature can be given in r²SCAN+rVV10. Any metal from the precursor by itself grows at this compound face's rates, though it would soon cover the face, so such growth may be false. As the precursor lands, a ligand already lets go of much of its hold on the metal, so its binding includes that, and its first barriers aren't those of the whole molecule. Whether a search finds such a form is partly chance, and can make similar precursors' binding differ by over 2 eV. The precursor's carbon has no sink in the model's main runs, so any that stays shuts the face, and limits the growth by assumption. A lack of deposition by the precursor alone, or a window's upper end, is therefore no sign that it's stable. In the other limit, if its carbon can also become graphite with no barrier, which may be too easy, the precursor alone first goes on depositing at 575 °C in rev-vdW-DF2. Only bare C atoms and chains become graphite, so any other fragments can jam the face, and delay that by over 100 K. Near or below the simulated amounts of O*, DFT's layers rebuild the face or react, so their saturation is unsure, and a real face may go on reacting.", "rev-vdW-DF2": 848.0, "optB88-vdW": 898.0, "RPBE": 823.0}, {"member": "Rh(100)", "note": "No temperature can be given in rev-vdW-DF2, r²SCAN+rVV10, optB88-vdW and RPBE. The precursor's carbon has no sink in the model's main runs, so any that stays shuts the face, and limits the growth by assumption. A lack of deposition by the precursor alone, or a window's upper end, is therefore no sign that it's stable. In the other limit, if its carbon can also become graphite with no barrier, which may be too easy, the precursor alone first goes on depositing at 125 °C in rev-vdW-DF2. Only bare C atoms and chains become graphite, so any other fragments can jam the face, and delay that by over 100 K. Near or below the simulated amounts of C*, DFT's layers rebuild the face or react, so their saturation is unsure, and a real face may go on reacting."}, {"member": "Rh(111)", "note": "No temperature can be given in RPBE. The precursor's carbon has no sink in the model's main runs, so any that stays shuts the face, and limits the growth by assumption. A lack of deposition by the precursor alone, or a window's upper end, is therefore no sign that it's stable. In the other limit, if its carbon can also become graphite with no barrier, which may be too easy, the precursor alone first goes on depositing at 150 °C in rev-vdW-DF2. Only bare C atoms and chains become graphite, so any other fragments can jam the face, and delay that by over 100 K. Near or below the simulated amounts of CHC*, DFT's layers rebuild the face or react, so their saturation is unsure, and a real face may go on reacting.", "rev-vdW-DF2": 523.0, "r²SCAN+rVV10": 548.0, "optB88-vdW": 473.0}, {"member": "Rh(211)", "note": "No temperature can be given in rev-vdW-DF2, r²SCAN+rVV10, optB88-vdW and RPBE. In the model all sites are alike, and each fragment and top has the best place that was found, so on this face every site can act as the step's edge, and the terraces have no paths of their own. As the precursor lands, a ligand already lets go of much of its hold on the metal, so its binding includes that, and its first barriers aren't those of the whole molecule. Whether a search finds such a form is partly chance, and can make similar precursors' binding differ by over 2 eV. The precursor's carbon has no sink in the model's main runs, so any that stays shuts the face, and limits the growth by assumption. A lack of deposition by the precursor alone, or a window's upper end, is therefore no sign that it's stable. In the other limit, if its carbon can also become graphite with no barrier, which may be too easy, the precursor alone first goes on depositing at 125 °C in rev-vdW-DF2. Only bare C atoms and chains become graphite, so any other fragments can jam the face, and delay that by over 100 K. Near or below the simulated amounts of C*, DFT's layers rebuild the face or react, so their saturation is unsure, and a real face may go on reacting."}]}, {"quantity": "the lowest temperature at which one dose of the precursor by itself leaves a C atom a nm² in broken ligands, in K", "methods_and_checks": ["Our own mean-field simulations of thermal ALD on one face of the film, every 25 °C from 50 to 650 °C, with rate constants from plane-wave DFT: rev-vdW-DF2's structures and vibrations, and each functional's single points. Doses are 10 Pa of the precursor for 2 s and 100 Pa of each co-reactant for 10 s. optB88-vdW is close kin to rev-vdW-DF2, and RPBE has no dispersion, which can give a molecule a false barrier to landing. The model has only the film's own surface and buries free carbon only where a quantity says so, so it can miss the decomposition that ends a real window. It assumes that by-products never return, so that an uphill cycle can run, that a dose of Si or B limits itself, and that just one layer of a compound film can react in a cycle, and mixes freely. It also assumes that H and a co-reactant's own species don't crowd the precursor's, though in DFT's layers they do. Many windows rest on that, so a note gives rev-vdW-DF2's value with shared crowding where it differs. Each cycle has its own list of steps, whose choice can change a carbon-bearing precursor's growth hundreds of times, and decide whether there is any. A full layer can jam, since a step's products need their whole size in it, which can give a false lack of growth. Growth can be very sensitive to those sizes: making one residue 7% smaller cut one cycle's a hundredfold, and giving fragments that differ only in H their own sizes, in place of one, moved some onsets by over 200 K, in several functionals alike. Growth counts as the film's where it's near its composition, the precursor doesn't go on depositing with its residues, and no one foreign solid stays favoured, with over one atom a nm² of its foreign elements on the face, through all the doses (in unlimited growth, the precursor's) of the last cycle, or of most of the last ones where they swing. One usually is after some dose, so a real film may be impure. Growth doesn't count as self-limited where a longer dose of the precursor, or of a co-reactant with Al or Zn, was found to raise the deposit steeply, to several layers. All four functionals put every checked deposition from a halide, a carbonyl or RuO4 too far uphill, by about half of its enthalpy's mean size, so a lack of growth, or etching, may be false even where they agree. This model missed our pass mark against published processes (70% of each outcome right, and temperatures within 50 K, better than guessing their median and 75% in order). So did an earlier version, whose cases guided its changes. It ran at its own doses, on flat faces, and is fitted to no case, but wasn't built blind to any. Growth counted, self-limited or not, at any temperature that the paper tried, unless one foreign solid stayed favoured. The figures are rev-vdW-DF2's. Its new cases are too few for a pass. Of 6 processes that grew the metal, it grew it in 3, but all of those are just old cases with one more dose. In 6 that grew an oxide or a nitride, it grew no metal, but nothing else either. For 7 precursors, its temperatures of decomposition were a mean 219 K from the published ones (42% of the absolute temperature; +162 K with its sign), or 120 K (23%; +40 K) if their carbon can become graphite, against 85 K for guessing their median. Many of the published ones are only upper bounds, and one is disputed. On the old cases, which are no test of the changes, it grew the metal in 19 of the 24 that did (RPBE in 4, and rev-vdW-DF2 in 2 if every adsorbate crowds every other), and wrongly in 3 of the 11 that didn't. It was off by 78 K (16%; +58 K) in 18 lowest reported temperatures of growth, against 47 K for guessing, and by 267 K (50%; +255 K) in 8 of decomposition, or 126 K (24%; +37 K) with graphite, against 86 K. Temperatures outside 50 to 650 °C count as those ends, and without graphite 9 of the 15 precursors didn't decompose below 650 °C. Most of the processes that grew the metal burn the ligands of Ru, Rh or Ir, and none confirms the model's growth from a chloride, or of a silicide or an aluminide. The model also missed our pass mark on published processes for Co, Cu, Ni, Pt, W and four nitrides, with no silicide or aluminide among them. They were listed beforehand, but the model was then changed after runs on closely related cycles, and a few weren't calculated. In rev-vdW-DF2 it grew the metal in 13 of 15 that did (7 if every adsorbate crowds every other, and 4 in RPBE), though two of those were only a Cu precursor's own decomposition. The count stayed at 13 until more of nitrogen's steps were added, which made it 14, but that came after these results had been seen, so the gain is no test. It grew the metal in just 2 of 12 more that had been set aside as poorer tests. It grew a conducting nitride in 2 of 10 that did, and only from 450 °C. Of 28 that gave an oxide, another nitride or nothing, it wrongly grew the conductor in 11 (4 with that crowding), and nothing in 14. With O₂ or O₃ as the only co-reactant, all 12 processes of Co, Cu, Ni and W really gave oxides, but it gave the metal in 7. It was off by a mean 122 K (23% of the absolute temperature; +89 K with its sign) in 11 lowest reported temperatures of growth, most of all on the nitrides, against 79 K for guessing their median. In 11 temperatures of decomposition, many only bounds and none on Cu or Ni, it was off by 264 K (51%; +264 K), or 135 K (26%; +84 K) with graphite, against 66 K. Those figures count as 650 °C the 2 that didn't grow below that, and the 7 that didn't decompose (1 with graphite)."], "members": [{"member": "MnP-type RhSi(011)", "note": "Perhaps lower in rev-vdW-DF2, r²SCAN+rVV10, optB88-vdW and RPBE. Any metal from the precursor by itself grows at this compound face's rates, though it would soon cover the face, so such growth may be false. As the precursor lands, a ligand already lets go of much of its hold on the metal, so its binding includes that, and its first barriers aren't those of the whole molecule. Whether a search finds such a form is partly chance, and can make similar precursors' binding differ by over 2 eV. The precursor's carbon has no sink in the model's main runs, so any that stays shuts the face, and limits the growth by assumption. A lack of deposition by the precursor alone, or a window's upper end, is therefore no sign that it's stable. In the other limit, if its carbon can also become graphite with no barrier, which may be too easy, the precursor alone first goes on depositing at 575 °C in rev-vdW-DF2. Only bare C atoms and chains become graphite, so any other fragments can jam the face, and delay that by over 100 K. Near or below the simulated amounts of O*, DFT's layers rebuild the face or react, so their saturation is unsure, and a real face may go on reacting.", "rev-vdW-DF2": 323.0, "r²SCAN+rVV10": 323.0, "optB88-vdW": 323.0, "RPBE": 323.0}, {"member": "Rh(100)", "note": "Perhaps lower in rev-vdW-DF2, r²SCAN+rVV10, optB88-vdW and RPBE. The precursor's carbon has no sink in the model's main runs, so any that stays shuts the face, and limits the growth by assumption. A lack of deposition by the precursor alone, or a window's upper end, is therefore no sign that it's stable. In the other limit, if its carbon can also become graphite with no barrier, which may be too easy, the precursor alone first goes on depositing at 125 °C in rev-vdW-DF2. Only bare C atoms and chains become graphite, so any other fragments can jam the face, and delay that by over 100 K. Near or below the simulated amounts of C*, DFT's layers rebuild the face or react, so their saturation is unsure, and a real face may go on reacting.", "rev-vdW-DF2": 323.0, "r²SCAN+rVV10": 323.0, "optB88-vdW": 323.0, "RPBE": 323.0}, {"member": "Rh(111)", "note": "Perhaps lower in rev-vdW-DF2, r²SCAN+rVV10, optB88-vdW and RPBE. The precursor's carbon has no sink in the model's main runs, so any that stays shuts the face, and limits the growth by assumption. A lack of deposition by the precursor alone, or a window's upper end, is therefore no sign that it's stable. In the other limit, if its carbon can also become graphite with no barrier, which may be too easy, the precursor alone first goes on depositing at 150 °C in rev-vdW-DF2. Only bare C atoms and chains become graphite, so any other fragments can jam the face, and delay that by over 100 K. Near or below the simulated amounts of CHC*, DFT's layers rebuild the face or react, so their saturation is unsure, and a real face may go on reacting.", "rev-vdW-DF2": 323.0, "r²SCAN+rVV10": 323.0, "optB88-vdW": 323.0, "RPBE": 323.0}, {"member": "Rh(211)", "note": "Perhaps lower in rev-vdW-DF2, r²SCAN+rVV10, optB88-vdW and RPBE. In the model all sites are alike, and each fragment and top has the best place that was found, so on this face every site can act as the step's edge, and the terraces have no paths of their own. As the precursor lands, a ligand already lets go of much of its hold on the metal, so its binding includes that, and its first barriers aren't those of the whole molecule. Whether a search finds such a form is partly chance, and can make similar precursors' binding differ by over 2 eV. The precursor's carbon has no sink in the model's main runs, so any that stays shuts the face, and limits the growth by assumption. A lack of deposition by the precursor alone, or a window's upper end, is therefore no sign that it's stable. In the other limit, if its carbon can also become graphite with no barrier, which may be too easy, the precursor alone first goes on depositing at 125 °C in rev-vdW-DF2. Only bare C atoms and chains become graphite, so any other fragments can jam the face, and delay that by over 100 K. Near or below the simulated amounts of C*, DFT's layers rebuild the face or react, so their saturation is unsure, and a real face may go on reacting.", "rev-vdW-DF2": 323.0, "r²SCAN+rVV10": 323.0, "optB88-vdW": 323.0, "RPBE": 323.0}]}, {"quantity": "the lowest temperature at which the precursor by itself goes on depositing if its carbon can also become graphite with no barrier, in K", "methods_and_checks": ["Our own mean-field simulations of thermal ALD on one face of the film, every 25 °C from 50 to 650 °C, with rate constants from plane-wave DFT: rev-vdW-DF2's structures and vibrations, and each functional's single points. Doses are 10 Pa of the precursor for 2 s and 100 Pa of each co-reactant for 10 s. optB88-vdW is close kin to rev-vdW-DF2, and RPBE has no dispersion, which can give a molecule a false barrier to landing. The model has only the film's own surface and buries free carbon only where a quantity says so, so it can miss the decomposition that ends a real window. It assumes that by-products never return, so that an uphill cycle can run, that a dose of Si or B limits itself, and that just one layer of a compound film can react in a cycle, and mixes freely. It also assumes that H and a co-reactant's own species don't crowd the precursor's, though in DFT's layers they do. Many windows rest on that, so a note gives rev-vdW-DF2's value with shared crowding where it differs. Each cycle has its own list of steps, whose choice can change a carbon-bearing precursor's growth hundreds of times, and decide whether there is any. A full layer can jam, since a step's products need their whole size in it, which can give a false lack of growth. Growth can be very sensitive to those sizes: making one residue 7% smaller cut one cycle's a hundredfold, and giving fragments that differ only in H their own sizes, in place of one, moved some onsets by over 200 K, in several functionals alike. Growth counts as the film's where it's near its composition, the precursor doesn't go on depositing with its residues, and no one foreign solid stays favoured, with over one atom a nm² of its foreign elements on the face, through all the doses (in unlimited growth, the precursor's) of the last cycle, or of most of the last ones where they swing. One usually is after some dose, so a real film may be impure. Growth doesn't count as self-limited where a longer dose of the precursor, or of a co-reactant with Al or Zn, was found to raise the deposit steeply, to several layers. All four functionals put every checked deposition from a halide, a carbonyl or RuO4 too far uphill, by about half of its enthalpy's mean size, so a lack of growth, or etching, may be false even where they agree. This model missed our pass mark against published processes (70% of each outcome right, and temperatures within 50 K, better than guessing their median and 75% in order). So did an earlier version, whose cases guided its changes. It ran at its own doses, on flat faces, and is fitted to no case, but wasn't built blind to any. Growth counted, self-limited or not, at any temperature that the paper tried, unless one foreign solid stayed favoured. The figures are rev-vdW-DF2's. Its new cases are too few for a pass. Of 6 processes that grew the metal, it grew it in 3, but all of those are just old cases with one more dose. In 6 that grew an oxide or a nitride, it grew no metal, but nothing else either. For 7 precursors, its temperatures of decomposition were a mean 219 K from the published ones (42% of the absolute temperature; +162 K with its sign), or 120 K (23%; +40 K) if their carbon can become graphite, against 85 K for guessing their median. Many of the published ones are only upper bounds, and one is disputed. On the old cases, which are no test of the changes, it grew the metal in 19 of the 24 that did (RPBE in 4, and rev-vdW-DF2 in 2 if every adsorbate crowds every other), and wrongly in 3 of the 11 that didn't. It was off by 78 K (16%; +58 K) in 18 lowest reported temperatures of growth, against 47 K for guessing, and by 267 K (50%; +255 K) in 8 of decomposition, or 126 K (24%; +37 K) with graphite, against 86 K. Temperatures outside 50 to 650 °C count as those ends, and without graphite 9 of the 15 precursors didn't decompose below 650 °C. Most of the processes that grew the metal burn the ligands of Ru, Rh or Ir, and none confirms the model's growth from a chloride, or of a silicide or an aluminide. The model also missed our pass mark on published processes for Co, Cu, Ni, Pt, W and four nitrides, with no silicide or aluminide among them. They were listed beforehand, but the model was then changed after runs on closely related cycles, and a few weren't calculated. In rev-vdW-DF2 it grew the metal in 13 of 15 that did (7 if every adsorbate crowds every other, and 4 in RPBE), though two of those were only a Cu precursor's own decomposition. The count stayed at 13 until more of nitrogen's steps were added, which made it 14, but that came after these results had been seen, so the gain is no test. It grew the metal in just 2 of 12 more that had been set aside as poorer tests. It grew a conducting nitride in 2 of 10 that did, and only from 450 °C. Of 28 that gave an oxide, another nitride or nothing, it wrongly grew the conductor in 11 (4 with that crowding), and nothing in 14. With O₂ or O₃ as the only co-reactant, all 12 processes of Co, Cu, Ni and W really gave oxides, but it gave the metal in 7. It was off by a mean 122 K (23% of the absolute temperature; +89 K with its sign) in 11 lowest reported temperatures of growth, most of all on the nitrides, against 79 K for guessing their median. In 11 temperatures of decomposition, many only bounds and none on Cu or Ni, it was off by 264 K (51%; +264 K), or 135 K (26%; +84 K) with graphite, against 66 K. Those figures count as 650 °C the 2 that didn't grow below that, and the 7 that didn't decompose (1 with graphite)."], "members": [{"member": "MnP-type RhSi(011)", "note": "No temperature can be given in r²SCAN+rVV10 and optB88-vdW. With shared crowding, 748 K. Any metal from the precursor by itself grows at this compound face's rates, though it would soon cover the face, so such growth may be false. As the precursor lands, a ligand already lets go of much of its hold on the metal, so its binding includes that, and its first barriers aren't those of the whole molecule. Whether a search finds such a form is partly chance, and can make similar precursors' binding differ by over 2 eV. The precursor's carbon has no sink in the model's main runs, so any that stays shuts the face, and limits the growth by assumption. A lack of deposition by the precursor alone, or a window's upper end, is therefore no sign that it's stable. In the other limit, if its carbon can also become graphite with no barrier, which may be too easy, the precursor alone first goes on depositing at 575 °C in rev-vdW-DF2. Only bare C atoms and chains become graphite, so any other fragments can jam the face, and delay that by over 100 K. Near or below the simulated amounts of O*, DFT's layers rebuild the face or react, so their saturation is unsure, and a real face may go on reacting.", "rev-vdW-DF2": 848.0, "RPBE": 773.0}, {"member": "Rh(100)", "note": "The precursor's carbon has no sink in the model's main runs, so any that stays shuts the face, and limits the growth by assumption. A lack of deposition by the precursor alone, or a window's upper end, is therefore no sign that it's stable. In the other limit, if its carbon can also become graphite with no barrier, which may be too easy, the precursor alone first goes on depositing at 125 °C in rev-vdW-DF2. Only bare C atoms and chains become graphite, so any other fragments can jam the face, and delay that by over 100 K. Near or below the simulated amounts of C*, DFT's layers rebuild the face or react, so their saturation is unsure, and a real face may go on reacting.", "rev-vdW-DF2": 398.0, "r²SCAN+rVV10": 448.0, "optB88-vdW": 448.0, "RPBE": 398.0}, {"member": "Rh(111)", "note": "The precursor's carbon has no sink in the model's main runs, so any that stays shuts the face, and limits the growth by assumption. A lack of deposition by the precursor alone, or a window's upper end, is therefore no sign that it's stable. In the other limit, if its carbon can also become graphite with no barrier, which may be too easy, the precursor alone first goes on depositing at 150 °C in rev-vdW-DF2. Only bare C atoms and chains become graphite, so any other fragments can jam the face, and delay that by over 100 K. Near or below the simulated amounts of CHC*, DFT's layers rebuild the face or react, so their saturation is unsure, and a real face may go on reacting.", "rev-vdW-DF2": 423.0, "r²SCAN+rVV10": 448.0, "optB88-vdW": 423.0, "RPBE": 423.0}, {"member": "Rh(211)", "note": "In the model all sites are alike, and each fragment and top has the best place that was found, so on this face every site can act as the step's edge, and the terraces have no paths of their own. As the precursor lands, a ligand already lets go of much of its hold on the metal, so its binding includes that, and its first barriers aren't those of the whole molecule. Whether a search finds such a form is partly chance, and can make similar precursors' binding differ by over 2 eV. The precursor's carbon has no sink in the model's main runs, so any that stays shuts the face, and limits the growth by assumption. A lack of deposition by the precursor alone, or a window's upper end, is therefore no sign that it's stable. In the other limit, if its carbon can also become graphite with no barrier, which may be too easy, the precursor alone first goes on depositing at 125 °C in rev-vdW-DF2. Only bare C atoms and chains become graphite, so any other fragments can jam the face, and delay that by over 100 K. Near or below the simulated amounts of C*, DFT's layers rebuild the face or react, so their saturation is unsure, and a real face may go on reacting.", "rev-vdW-DF2": 398.0, "r²SCAN+rVV10": 423.0, "optB88-vdW": 423.0, "RPBE": 398.0}]}, {"quantity": "the width of the film's window of self-limited growth up to 400 °C, in K (25 for each temperature in it)", "methods_and_checks": ["Our own mean-field simulations of thermal ALD on one face of the film, every 25 °C from 50 to 650 °C, with rate constants from plane-wave DFT: rev-vdW-DF2's structures and vibrations, and each functional's single points. Doses are 10 Pa of the precursor for 2 s and 100 Pa of each co-reactant for 10 s. optB88-vdW is close kin to rev-vdW-DF2, and RPBE has no dispersion, which can give a molecule a false barrier to landing. The model has only the film's own surface and buries free carbon only where a quantity says so, so it can miss the decomposition that ends a real window. It assumes that by-products never return, so that an uphill cycle can run, that a dose of Si or B limits itself, and that just one layer of a compound film can react in a cycle, and mixes freely. It also assumes that H and a co-reactant's own species don't crowd the precursor's, though in DFT's layers they do. Many windows rest on that, so a note gives rev-vdW-DF2's value with shared crowding where it differs. Each cycle has its own list of steps, whose choice can change a carbon-bearing precursor's growth hundreds of times, and decide whether there is any. A full layer can jam, since a step's products need their whole size in it, which can give a false lack of growth. Growth can be very sensitive to those sizes: making one residue 7% smaller cut one cycle's a hundredfold, and giving fragments that differ only in H their own sizes, in place of one, moved some onsets by over 200 K, in several functionals alike. Growth counts as the film's where it's near its composition, the precursor doesn't go on depositing with its residues, and no one foreign solid stays favoured, with over one atom a nm² of its foreign elements on the face, through all the doses (in unlimited growth, the precursor's) of the last cycle, or of most of the last ones where they swing. One usually is after some dose, so a real film may be impure. Growth doesn't count as self-limited where a longer dose of the precursor, or of a co-reactant with Al or Zn, was found to raise the deposit steeply, to several layers. All four functionals put every checked deposition from a halide, a carbonyl or RuO4 too far uphill, by about half of its enthalpy's mean size, so a lack of growth, or etching, may be false even where they agree. This model missed our pass mark against published processes (70% of each outcome right, and temperatures within 50 K, better than guessing their median and 75% in order). So did an earlier version, whose cases guided its changes. It ran at its own doses, on flat faces, and is fitted to no case, but wasn't built blind to any. Growth counted, self-limited or not, at any temperature that the paper tried, unless one foreign solid stayed favoured. The figures are rev-vdW-DF2's. Its new cases are too few for a pass. Of 6 processes that grew the metal, it grew it in 3, but all of those are just old cases with one more dose. In 6 that grew an oxide or a nitride, it grew no metal, but nothing else either. For 7 precursors, its temperatures of decomposition were a mean 219 K from the published ones (42% of the absolute temperature; +162 K with its sign), or 120 K (23%; +40 K) if their carbon can become graphite, against 85 K for guessing their median. Many of the published ones are only upper bounds, and one is disputed. On the old cases, which are no test of the changes, it grew the metal in 19 of the 24 that did (RPBE in 4, and rev-vdW-DF2 in 2 if every adsorbate crowds every other), and wrongly in 3 of the 11 that didn't. It was off by 78 K (16%; +58 K) in 18 lowest reported temperatures of growth, against 47 K for guessing, and by 267 K (50%; +255 K) in 8 of decomposition, or 126 K (24%; +37 K) with graphite, against 86 K. Temperatures outside 50 to 650 °C count as those ends, and without graphite 9 of the 15 precursors didn't decompose below 650 °C. Most of the processes that grew the metal burn the ligands of Ru, Rh or Ir, and none confirms the model's growth from a chloride, or of a silicide or an aluminide. The model also missed our pass mark on published processes for Co, Cu, Ni, Pt, W and four nitrides, with no silicide or aluminide among them. They were listed beforehand, but the model was then changed after runs on closely related cycles, and a few weren't calculated. In rev-vdW-DF2 it grew the metal in 13 of 15 that did (7 if every adsorbate crowds every other, and 4 in RPBE), though two of those were only a Cu precursor's own decomposition. The count stayed at 13 until more of nitrogen's steps were added, which made it 14, but that came after these results had been seen, so the gain is no test. It grew the metal in just 2 of 12 more that had been set aside as poorer tests. It grew a conducting nitride in 2 of 10 that did, and only from 450 °C. Of 28 that gave an oxide, another nitride or nothing, it wrongly grew the conductor in 11 (4 with that crowding), and nothing in 14. With O₂ or O₃ as the only co-reactant, all 12 processes of Co, Cu, Ni and W really gave oxides, but it gave the metal in 7. It was off by a mean 122 K (23% of the absolute temperature; +89 K with its sign) in 11 lowest reported temperatures of growth, most of all on the nitrides, against 79 K for guessing their median. In 11 temperatures of decomposition, many only bounds and none on Cu or Ni, it was off by 264 K (51%; +264 K), or 135 K (26%; +84 K) with graphite, against 66 K. Those figures count as 650 °C the 2 that didn't grow below that, and the 7 that didn't decompose (1 with graphite)."], "members": [{"member": "MnP-type RhSi(011)", "note": "At 625 to 650 °C in rev-vdW-DF2 the deposit's ratio of Si to Rh is over an eighth off 1, so some or all of it is another silicide or the metal, though it counts as RhSi. Any metal from the precursor by itself grows at this compound face's rates, though it would soon cover the face, so such growth may be false. As the precursor lands, a ligand already lets go of much of its hold on the metal, so its binding includes that, and its first barriers aren't those of the whole molecule. Whether a search finds such a form is partly chance, and can make similar precursors' binding differ by over 2 eV. The precursor's carbon has no sink in the model's main runs, so any that stays shuts the face, and limits the growth by assumption. A lack of deposition by the precursor alone, or a window's upper end, is therefore no sign that it's stable. In the other limit, if its carbon can also become graphite with no barrier, which may be too easy, the precursor alone first goes on depositing at 575 °C in rev-vdW-DF2. Only bare C atoms and chains become graphite, so any other fragments can jam the face, and delay that by over 100 K. At 400 °C in optB88-vdW the cycles don't settle, but swing, and their mean is given. Such swings need the model's uniform layer, and may not be real. Near or below the simulated amounts of O*, DFT's layers rebuild the face or react, so their saturation is unsure, and a real face may go on reacting.", "rev-vdW-DF2": 0.0, "r²SCAN+rVV10": 0.0, "optB88-vdW": 0.0, "RPBE": 0.0}, {"member": "Rh(100)", "note": "The precursor's carbon has no sink in the model's main runs, so any that stays shuts the face, and limits the growth by assumption. A lack of deposition by the precursor alone, or a window's upper end, is therefore no sign that it's stable. In the other limit, if its carbon can also become graphite with no barrier, which may be too easy, the precursor alone first goes on depositing at 125 °C in rev-vdW-DF2. Only bare C atoms and chains become graphite, so any other fragments can jam the face, and delay that by over 100 K. Near or below the simulated amounts of C*, DFT's layers rebuild the face or react, so their saturation is unsure, and a real face may go on reacting.", "rev-vdW-DF2": 0.0, "r²SCAN+rVV10": 0.0, "optB88-vdW": 0.0, "RPBE": 0.0}, {"member": "Rh(111)", "note": "The precursor's carbon has no sink in the model's main runs, so any that stays shuts the face, and limits the growth by assumption. A lack of deposition by the precursor alone, or a window's upper end, is therefore no sign that it's stable. In the other limit, if its carbon can also become graphite with no barrier, which may be too easy, the precursor alone first goes on depositing at 150 °C in rev-vdW-DF2. Only bare C atoms and chains become graphite, so any other fragments can jam the face, and delay that by over 100 K. Near or below the simulated amounts of CHC*, DFT's layers rebuild the face or react, so their saturation is unsure, and a real face may go on reacting.", "rev-vdW-DF2": 0.0, "r²SCAN+rVV10": 0.0, "optB88-vdW": 0.0, "RPBE": 0.0}, {"member": "Rh(211)", "note": "In the model all sites are alike, and each fragment and top has the best place that was found, so on this face every site can act as the step's edge, and the terraces have no paths of their own. As the precursor lands, a ligand already lets go of much of its hold on the metal, so its binding includes that, and its first barriers aren't those of the whole molecule. Whether a search finds such a form is partly chance, and can make similar precursors' binding differ by over 2 eV. The precursor's carbon has no sink in the model's main runs, so any that stays shuts the face, and limits the growth by assumption. A lack of deposition by the precursor alone, or a window's upper end, is therefore no sign that it's stable. In the other limit, if its carbon can also become graphite with no barrier, which may be too easy, the precursor alone first goes on depositing at 125 °C in rev-vdW-DF2. Only bare C atoms and chains become graphite, so any other fragments can jam the face, and delay that by over 100 K. Near or below the simulated amounts of C* and Si*, DFT's layers rebuild the face or react, so their saturation is unsure, and a real face may go on reacting.", "rev-vdW-DF2": 0.0, "r²SCAN+rVV10": 0.0, "optB88-vdW": 0.0, "RPBE": 0.0}]}]}